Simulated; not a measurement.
{"material": "Fm-3m ScB₁₂(100) on Pna2₁ ZnGeN₂(010)", "family": "metals on semiconductors and insulators", "design": {"substrate": "ZnGeN2", "film": "ScB12", "fit": 1}, "method": "One abrupt interface between two stoichiometric slabs in vacuum, at 0 K, with the film strained to the substrate. Indices are on the axes of each space group's standard setting. Each crystal was relaxed beforehand in r²SCAN+rVV10 in VASP. The learned potential PET-MAD ranked its faces and endings, and with D3 chose the arrangement, and but for magnetic metals and some other magnets set the film's thinning and inner displacements and each slab's far face, which DFT holds as they are. r²SCAN+rVV10 in our DFT code (PAW, 480 eV, dipole correction) relaxed up to 6 Å on each side of the interface, and the same atoms of each slab alone, for up to three pairs of endings. The values are those of the pair with the highest work of separation less the cost of its two cuts, which is the potential's less what the bare slabs gain in DFT. Band edges are those of the unstrained bulk crystals in HSE06, plus any spin–orbit shift from r²SCAN in VASP, lined up by the atoms' potentials in each slab's middle, and followed to the interface along any field there.", "check_against_measurements": {"summary": "The barriers were compared with published measurements on 249 pairs, whatever face was measured and with a pair's two barriers related by its measured gap, and were 0.45 eV off for electrons and 0.53 for holes (root mean square), with the largest misses on wide gaps. Their differences between two substrates under one metal beat predicting none, though for electrons only narrowly without the gaps of over 5 eV, but those between two metals on one substrate didn't: they were 0.44 eV off against 0.38, though 70% of those measured at 0.2 eV or more had the right sign. The works were compared with those of 62 pairs, mostly from liquid drops on ceramics or glass and then raised by 28% (the median by which the solid metals' calculated surface energies exceed their liquids' measured surface tensions), and were 0.76 J/m² too high on average, most of all on nitrides, SiC and diamond, and their differences were worse than predicting none (1.04 against 0.54 J/m²). The dipole is unchecked. Where two metals' barriers were calculated to differ by 0.65 eV or more, the measured difference was typically a third of that, so a ranking of metals is the calculation's, and may not hold in real contacts. The 25 electron barriers that were calculated at 0.6 eV or less, with 1.5 eV or more for holes, were 0.5 eV too low on average. About a fifth of the library was added after this comparison: most of its magnets, ordered alloys and semimetals, every crystal of over 24 atoms, and those with Pr, Nd or a noble gas. Eleven electron barriers with those metals, seven of them Cr's, were then 0.77 eV off, or 0.43 without Cr on BN, which was 2.2 eV too low. Three more were stopped unfinished.", "properties": {"electron barrier": {"bar": "missed, with an error in a change of substrate of 0.63 eV, against a bar of 0.40 and 1.31 for predicting no change", "least_change_taken_as_resolved": "0.65 eV"}, "hole barrier": {"bar": "missed, with an error in a change of substrate of 0.80 eV, against a bar of 0.40 and 1.71 for predicting no change", "least_change_taken_as_resolved": "0.8 eV"}}, "failed": {"a barrier's change between two metals on one substrate": "an error of 0.44 eV, against a bar of 0.40 and 0.38 for predicting no change", "work of separation": "an error in a change of 1.04 J/m², against a bar of 0.45 and 0.54 for predicting no change"}}, "known_limit": "Against measurements of liquid metals on crystals with a gap, this method's works of separation did worse than predicting no change. They are those of ideal, clean faces, and can be many times the measured ones, above all on diamond, SiC and nitrides.", "warnings": ["Nothing tests how far the two crystals would react in time, or whether this interface could be grown. Other faces, endings or oxygen contents can give very different values."], "caution": "Some of these results are doubtful; see the notes after them.", "substrate": {"formula": "ZnGeN2", "space_group": "Pna2_1", "lattice_lengths_A": [5.439, 6.42, 5.182], "face": "(010)", "cells_in_the_ending": 1, "outer_planes_before_relaxing": "ZnGeN₂, ZnGeN₂ at 1.7 Å", "on_the_relaxed_bare_face": "each element's outermost atom lies at a depth of 0.0 Å for N, 0.3 Å for Zn and 0.4 Å for Ge", "hse06_gap_eV": 3.26, "r2scan_rvv10_gap_without_spin_orbit_coupling_eV": 2.27, "spin_orbit_coupling_included": true, "bare_ionisation_energy_eV": 6.96, "bare_electron_affinity_eV": 3.7}, "film": {"formula": "ScB12", "space_group": "Fm-3m", "lattice_lengths_A": [7.398, 7.398, 7.398], "face": "(100)", "cells_in_the_ending": 1, "outer_planes_before_relaxing": "B₄, B₄ at 1.2 Å, ScB₄ at 2.4 Å", "on_the_relaxed_bare_face": "each element's outermost atom lies at a depth of 0.0 Å for B and 2.6 Å for Sc", "note": "The lattice lengths are the unstrained crystal's, and the bare levels the strained film's.", "bare_work_function_eV": 5.04}, "fit": "1 cell of ScB₁₂(100) on 1 of ZnGeN₂(010), with [01-1] along [001], in 28.2 Å² and 87 atoms; the film is strained by +4.0% and −0.9% in the plane and −1.1% along its normal", "values": {"electron_barrier_eV": 0.78, "hole_barrier_eV": 2.48, "work_of_separation_J_per_m2": 3.33, "shortest_distance_across_A": 1.47, "interface_dipole_eV": 0.56}, "standard_errors": {"electron_barrier_eV": 0.05, "hole_barrier_eV": 0.05, "interface_dipole_eV": 0.07, "shortest_distance_across_A": 0.01}, "definitions": {"electron_barrier_eV": "The substrate's conduction edge less the Fermi level.", "hole_barrier_eV": "The Fermi level less the substrate's valence edge.", "work_of_separation_J_per_m2": "The energy to part the interface into two relaxed slabs, with the film still strained.", "shortest_distance_across_A": "The shortest distance between an atom of the substrate and one of the film.", "interface_dipole_eV": "How far joining raises the film's levels against the substrate's, from where a common vacuum level puts them.", "standard_errors": "Rough allowances for tied endings, a field in a slab, charge in r²SCAN's bands or a semimetal's gap on the k-mesh. They aren't statistical, and leave out the method's own error."}, "search": ["the learned potential PET-MAD, with D3's dispersion, relaxed 128 placings of 4 pairs of endings, and has a work of separation of 3.62 J/m² for this one", "ZnGeN₂ ends, before relaxing and in one cell of its face, in ZnGeN₂, ZnGeN₂ at 1.7 Å", "ScB₁₂ ends, before relaxing and in one cell of its face, in B₄, B₄ at 1.2 Å, ScB₄ at 2.4 Å"], "other_endings": ["in the same DFT with ZnGeN₂ ending in another arrangement of the same planes, which ranks 0.05 J/m² behind: electron barrier 0.68 eV, hole barrier 2.58 eV, dipole +0.70 eV and work of separation 3.33 J/m², with a bare ionisation energy of 6.92 eV for ZnGeN₂ and B–N nearest across (its joined cell's furthest atom, of B, moved 0.82 Å)", "in the same DFT with ScB₁₂ ending in ScB₄, B₄ at 1.3 Å, B₄ at 2.4 Å, which ranks 0.91 J/m² behind: electron barrier 0.79 eV, hole barrier 2.47 eV, dipole −0.49 eV and work of separation 2.47 J/m², with a bare work function of 4.00 eV for ScB₁₂ and B–N nearest across (its joined cell's furthest atom, of N, moved 0.85 Å)", "another pair of endings ties with the first, in this ranking or in the potential's alone, so its values could have come first"], "bonding": "shortest distance across 1.47 Å (B–N, the film's atom first); contacts within 1.17 times their covalent radii and 0.7 Å of both atoms' shortest: B–N 7.1 per nm² at 1.47–1.51 Å, B–Ge 3.5 per nm² at 2.08 Å, B–Zn 3.5 per nm² at 2.24 Å", "structure": {"cell_A": [[5.182, 0.0, 0.0], [0.0, 5.439, 0.0], [0.0, 0.0, 43.2]], "symbols": "N Ge Zn N N Zn Ge N N Ge Zn N N Zn Ge N N Ge Zn N N Zn Ge N N Ge Zn N N Zn Ge N N Ge Zn N N Zn Ge N N Ge Zn N N Zn Ge N Sc B B B B B B B B B B B B Sc B B B B B B B B B B B B Sc B B B B B B B B B B B B", "substrate_atoms": 48, "positions_from_the_learned_potential_A": [[3.16, 2.27, 7.05], [2.5, 0.71, 7.5], [5.03, 2.15, 7.36], [0.75, 0.41, 7.34], [3.33, 5.06, 8.71], [2.58, 3.21, 8.75], [0.01, 5.02, 8.8], [0.55, 3.25, 8.91], [0.55, 0.53, 10.33], [5.17, 2.31, 10.43], [2.59, 0.46, 10.47], [3.31, 2.37, 10.51], [0.73, 3.08, 11.93], [0.0, 4.99, 12.02], [2.59, 3.14, 12.03], [3.15, 4.91, 12.12], [3.15, 2.19, 13.53], [2.59, 0.42, 13.63], [0.0, 2.27, 13.64], [0.73, 0.36, 13.73], [3.32, 5.08, 15.14], [2.6, 3.17, 15.23], [5.18, 5.02, 15.24], [0.56, 3.25, 15.33], [0.56, 0.53, 16.74], [5.18, 2.3, 16.84], [2.6, 0.45, 16.85], [3.32, 2.36, 16.93], [0.73, 3.08, 18.35], [0.0, 4.99, 18.44], [2.59, 3.14, 18.45], [3.15, 4.91, 18.54], [3.15, 2.19, 19.95], [2.59, 0.42, 20.04], [0.0, 2.26, 20.04], [0.73, 0.36, 20.15], [3.33, 5.07, 21.55], [2.59, 3.18, 21.63], [5.18, 5.02, 21.65], [0.56, 3.25, 21.75], [0.57, 0.53, 23.15], [5.15, 2.28, 23.22], [2.59, 0.46, 23.22], [3.3, 2.35, 23.32], [0.7, 3.07, 24.77], [0.02, 5.04, 24.86], [2.66, 3.07, 24.92], [3.14, 4.89, 24.88], [4.05, 1.32, 35.79], [1.17, 0.36, 36.11], [1.35, 2.02, 35.88], [5.09, 4.54, 36.15], [3.46, 4.29, 35.92], [2.45, 3.13, 35.12], [0.64, 5.01, 34.65], [0.53, 3.23, 35.0], [2.36, 5.11, 34.92], [3.18, 2.31, 33.78], [4.98, 0.47, 33.45], [4.92, 2.33, 33.72], [3.16, 0.51, 33.62], [1.43, 4.11, 32.42], [3.94, 3.2, 32.42], [3.94, 4.96, 32.41], [2.32, 1.62, 32.42], [0.64, 1.62, 32.4], [4.95, 0.5, 31.3], [3.17, 2.32, 31.07], [3.13, 0.52, 31.23], [4.9, 2.35, 31.13], [0.6, 5.04, 30.1], [2.36, 3.21, 29.85], [2.33, 5.08, 30.02], [0.54, 3.25, 29.95], [4.03, 1.37, 28.94], [1.35, 0.51, 28.75], [1.34, 2.27, 28.75], [4.92, 4.3, 28.73], [3.23, 4.31, 28.75], [2.5, 3.07, 27.74], [0.45, 5.23, 27.39], [0.78, 3.47, 27.38], [2.14, 4.86, 27.39], [3.41, 2.01, 26.52], [4.77, 1.01, 26.51], [0.15, 2.54, 26.08], [3.01, 0.18, 26.12]], "relaxed_positions_A": [[3.16, 2.27, 7.05], [2.5, 0.71, 7.5], [5.03, 2.15, 7.36], [0.75, 0.41, 7.34], [3.33, 5.06, 8.71], [2.58, 3.21, 8.75], [0.01, 5.02, 8.8], [0.55, 3.25, 8.91], [0.55, 0.53, 10.33], [5.17, 2.31, 10.43], [2.59, 0.46, 10.47], [3.31, 2.37, 10.51], [0.73, 3.08, 11.93], [0.0, 4.99, 12.02], [2.59, 3.14, 12.03], [3.15, 4.91, 12.12], [3.15, 2.19, 13.53], [2.59, 0.42, 13.63], [0.0, 2.27, 13.64], [0.73, 0.36, 13.73], [3.32, 5.08, 15.14], [2.6, 3.17, 15.23], [5.18, 5.02, 15.24], [0.56, 3.25, 15.33], [0.56, 0.53, 16.74], [5.18, 2.3, 16.84], [2.6, 0.45, 16.85], [3.32, 2.36, 16.93], [0.73, 3.08, 18.35], [0.0, 4.99, 18.44], [2.59, 3.14, 18.45], [3.15, 4.91, 18.54], [3.15, 2.19, 19.95], [2.6, 0.42, 20.05], [0.0, 2.27, 20.05], [0.74, 0.36, 20.14], [3.33, 5.09, 21.56], [2.6, 3.19, 21.65], [5.19, 5.02, 21.65], [0.57, 3.26, 21.74], [0.59, 0.54, 23.15], [5.18, 2.3, 23.22], [2.63, 0.47, 23.27], [3.33, 2.38, 23.33], [0.71, 3.08, 24.77], [0.05, 5.05, 24.86], [2.71, 3.08, 24.96], [3.14, 4.93, 24.95], [3.94, 1.2, 35.84], [1.05, 0.23, 36.16], [1.24, 1.89, 35.93], [4.97, 4.41, 36.2], [3.34, 4.16, 35.97], [2.33, 3.0, 35.17], [0.53, 4.89, 34.7], [0.42, 3.11, 35.05], [2.24, 4.98, 34.97], [3.07, 2.19, 33.83], [4.87, 0.35, 33.5], [4.81, 2.21, 33.77], [3.05, 0.38, 33.67], [1.32, 3.98, 32.47], [3.83, 3.07, 32.47], [3.83, 4.83, 32.46], [2.21, 1.5, 32.47], [0.52, 1.49, 32.45], [4.83, 0.38, 31.35], [3.06, 2.2, 31.12], [3.02, 0.39, 31.28], [4.78, 2.22, 31.18], [0.49, 4.92, 30.15], [2.25, 3.08, 29.89], [2.22, 4.96, 30.07], [0.43, 3.13, 30.03], [3.9, 1.23, 28.95], [1.21, 0.4, 28.81], [1.2, 2.18, 28.81], [4.83, 4.14, 28.77], [3.15, 4.17, 28.81], [2.41, 2.94, 27.81], [0.37, 5.1, 27.45], [0.72, 3.36, 27.41], [2.08, 4.77, 27.47], [3.3, 1.9, 26.56], [4.8, 0.98, 26.58], [0.18, 2.48, 26.05], [2.88, 0.18, 26.22]], "largest_force_eV_per_A": 0.026}, "notes_on_the_results": {"warnings": ["ScB₁₂ has few states at its Fermi level, which its faces, strain or doping can therefore move, and it's calculated without spin–orbit coupling."]}, "run_times": ["structure search with the learned potential PET-MAD and D3 (87 atoms): 335 s on 16 vCPUs (AMD EPYC).", "r²SCAN+rVV10 potentials and edges of a bulk crystal in our DFT code (16 atoms): 10 s on 16 vCPUs (AMD EPYC).", "HSE06 band edges of a bulk crystal in our DFT code (16 atoms): 16 s on 16 vCPUs (AMD EPYC).", "r²SCAN+rVV10 relaxation of a slab in our DFT code, 7 runs (39 to 87 atoms): 61 to 483 s each on 16 vCPUs (Intel Xeon).", "r²SCAN+rVV10 single point of a slab in our DFT code, 3 runs (87 atoms): 218 to 304 s each on 60 vCPUs (AMD EPYC, Intel Xeon).", "r²SCAN+rVV10 single point of a slab in our DFT code, 4 runs (39 to 48 atoms): 121 to 300 s each on 16 vCPUs (Intel Xeon)."]}